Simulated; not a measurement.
{"material": "amorphous Si₄₈Y₂₇Mg₂₅ oxide", "family": "silicate, aluminate and oxynitride glasses", "design": {"Al": 0, "Mg": 25, "Sr": 0, "La": 0, "Y": 27, "Sc": 0, "Ta": 0, "Ti": 0, "nitrogen": 0}, "nominal_atomic_percent": {"Si": 18.36, "Y": 10.32, "Mg": 9.56, "O": 61.76}, "method": "One small cell of this glass, which a learned potential quenched from the melt. r²SCAN in the DFT code relaxed the atoms without spin, in a cell whose volume the potential had set, and HSE06 was run on the result. A gap lies between a cell's highest filled and lowest empty levels at Γ, so tail and defect states count. The formation energy is from the elements' crystals and O₂ and N₂ molecules, with no correction. The quench is many orders of magnitude faster than any real melt's, and the glass has no hydrogen or pores, so a deposited film may be denser or lighter. This composition may crystallise or unmix when it is really melted.", "check_against_measurements": "None of these values has been checked against measurements.", "atoms_in_the_cell": {"Mg": 8, "O": 48, "Si": 14, "Y": 8}, "shows_crystalline_order": false, "formation_energy_ev_per_atom": -3.16, "r2scan_gap_ev": 4.512, "hse06_gap_ev": 5.546, "relaxation": {"converged": true, "steps": 6, "energy_change_ev": -0.082, "largest_force_left_ev_per_angstrom": 0.054}, "structure_from_the_learned_potential": {"cubic_cell_side_angstrom": 10.038, "positions_angstrom": {"Mg": [[5.25, 2.299, 5.237], [2.012, 3.166, 9.043], [2.681, 7.409, 5.551], [8.215, 2.768, 4.686], [3.544, 2.771, 1.908], [8.581, 0.506, 1.25], [2.299, 5.397, 0.848], [8.074, 7.586, 1.542]], "O": [[9.256, 2.185, 6.251], [0.74, 4.569, 9.738], [8.376, 6.854, 9.67], [8.295, 3.745, 8.37], [2.206, 6.847, 9.472], [7.624, 9.321, 0.088], [6.492, 8.398, 2.627], [1.995, 4.304, 5.378], [1.191, 1.24, 8.518], [1.175, 2.137, 4.153], [5.072, 8.753, 0.222], [7.704, 2.273, 1.705], [1.577, 9.756, 3.468], [3.453, 6.595, 3.99], [7.83, 1.042, 8.021], [9.394, 8.948, 2.198], [5.567, 0.762, 1.707], [9.855, 4.14, 3.782], [4.663, 4.275, 5.373], [8.542, 8.849, 5.569], [2.356, 0.518, 5.893], [3.724, 9.282, 8.018], [5.086, 0.813, 6.507], [3.935, 8.843, 2.557], [5.423, 5.2, 8.402], [3.237, 6.101, 6.869], [7.479, 4.634, 4.282], [0.869, 7.886, 6.09], [6.882, 3.07, 6.33], [1.67, 7.465, 2.245], [6.716, 1.565, 4.008], [4.127, 8.715, 5.492], [3.42, 3.581, 7.585], [9.457, 8.651, 8.305], [2.243, 4.153, 2.641], [3.599, 4.14, 0.011], [8.908, 6.308, 6.7], [6.221, 6.731, 5.13], [4.059, 6.336, 1.574], [1.369, 9.564, 0.727], [8.395, 5.579, 1.989], [9.924, 1.746, 0.656], [6.673, 8.243, 7.923], [5.455, 2.497, 9.05], [9.318, 6.727, 4.16], [5.364, 3.344, 2.518], [2.51, 1.884, 0.559], [3.688, 1.603, 3.834]], "Si": [[6.313, 2.024, 2.484], [3.771, 9.887, 6.536], [9.398, 7.457, 5.631], [8.041, 2.495, 7.352], [3.283, 7.343, 2.576], [1.412, 3.739, 3.953], [1.243, 1.025, 0.103], [2.291, 0.957, 4.261], [0.955, 8.954, 2.182], [7.984, 8.27, 8.909], [5.322, 9.159, 1.753], [8.748, 5.339, 3.543], [4.626, 3.838, 8.836], [3.343, 4.615, 6.268]], "Y": [[4.175, 7.218, 8.899], [0.017, 0.202, 6.936], [8.863, 3.798, 0.427], [5.35, 5.426, 3.534], [6.354, 8.797, 5.015], [0.359, 6.535, 8.521], [5.818, 0.359, 8.774], [6.874, 5.34, 6.669]]}}, "structure_relaxed_by_dft": {"cubic_cell_side_angstrom": 10.038, "positions_angstrom": {"Mg": [[5.252, 2.311, 5.265], [2.019, 3.156, 9.038], [2.688, 7.394, 5.54], [8.204, 2.789, 4.697], [3.558, 2.791, 1.864], [8.595, 0.507, 1.247], [2.295, 5.388, 0.831], [8.096, 7.593, 1.539]], "O": [[9.239, 2.188, 6.261], [0.738, 4.57, 9.731], [8.378, 6.879, 9.654], [8.301, 3.737, 8.382], [2.191, 6.854, 9.483], [7.627, 9.332, 0.09], [6.502, 8.398, 2.625], [1.98, 4.293, 5.36], [1.165, 1.237, 8.532], [1.168, 2.122, 4.121], [5.077, 8.744, 0.231], [7.702, 2.247, 1.719], [1.6, 9.765, 3.462], [3.44, 6.574, 3.982], [7.821, 1.044, 8.02], [9.412, 8.952, 2.198], [5.561, 0.752, 1.73], [9.86, 4.139, 3.75], [4.638, 4.27, 5.371], [8.561, 8.849, 5.551], [2.358, 0.515, 5.891], [3.699, 9.31, 8.025], [5.09, 0.807, 6.511], [3.947, 8.823, 2.577], [5.399, 5.217, 8.396], [3.184, 6.09, 6.874], [7.493, 4.641, 4.291], [0.876, 7.854, 6.092], [6.877, 3.088, 6.353], [1.679, 7.469, 2.251], [6.703, 1.584, 4.032], [4.132, 8.705, 5.502], [3.416, 3.573, 7.576], [9.449, 8.663, 8.284], [2.25, 4.132, 2.624], [3.585, 4.139, 0.006], [8.893, 6.318, 6.688], [6.196, 6.722, 5.139], [4.06, 6.342, 1.562], [1.386, 9.56, 0.723], [8.398, 5.576, 1.988], [9.961, 1.748, 0.685], [6.684, 8.273, 7.902], [5.44, 2.515, 9.052], [9.32, 6.723, 4.153], [5.373, 3.341, 2.494], [2.547, 1.865, 0.53], [3.699, 1.617, 3.851]], "Si": [[6.312, 2.013, 2.501], [3.781, 9.886, 6.529], [9.404, 7.456, 5.627], [8.033, 2.497, 7.365], [3.29, 7.333, 2.575], [1.408, 3.724, 3.93], [1.266, 1.018, 0.11], [2.304, 0.963, 4.263], [0.976, 8.957, 2.177], [7.978, 8.299, 8.903], [5.323, 9.149, 1.761], [8.754, 5.339, 3.541], [4.618, 3.855, 8.838], [3.313, 4.607, 6.268]], "Y": [[4.15, 7.231, 8.909], [0.01, 0.21, 6.94], [8.9, 3.769, 0.43], [5.322, 5.407, 3.549], [6.369, 8.784, 5.052], [0.352, 6.554, 8.503], [5.799, 0.368, 8.793], [6.888, 5.344, 6.694]]}}, "run_times": ["a learned potential's quench at 7 K/ps in LAMMPS, 4 melts to a run, 4 runs (398 to 400 atoms): 3,096 to 3,629 s each on 4 vCPUs (AMD EPYC, Intel Xeon).", "a learned potential's quench of 6 small cells in LAMMPS (81 atoms): 223 s on 4 vCPUs (AMD EPYC).", "r²SCAN relaxation, 6 runs (76 to 81 atoms): 20 to 50 s each on 16 vCPUs (Intel Xeon).", "r²SCAN single point, 6 runs (76 to 81 atoms): 7 to 13 s each on 16 vCPUs (Intel Xeon).", "HSE06 single point, 6 runs (76 to 81 atoms): 16 to 30 s each on 16 vCPUs (Intel Xeon)."]}